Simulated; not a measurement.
{"reaction": "HfCp2Cl2 + Si(OH)2(OSiH3)2 → Hf(OSi(OH)(OSiH3)2)CpCl2 + CpH", "site": "Si(OH)2(OSiH3)2 stands for a geminal silanol. The surface is silica.", "what": "Exchange. It breaks Hf–C and H–O, and makes Hf–O and H–C.", "abbreviations": {"CpH": "cyclopentadiene, C5H6", "Cp": "cyclopentadienyl, C5H5"}, "about": "In area-selective deposition, unwanted growth often starts at a few sites or flaws of the surface that should stay bare. This is one first reaction at such a site, of a precursor, a fragment of one, an inhibitor, a co-reactant or a by-product. The second reactant is a small molecule that stands for one site of a surface, and its other groups only cap the bonds that would go on into the solid. It's free in the gas, so it lacks the solid's stiffness, crowding and neighbouring sites, and a cap that bends round and binds can set a value or a trend. Each molecule is taken as a monomer, though some dimerise, as many of Al's do. The entropies and rates are those of two free molecules, so they don't give a chance of sticking to a surface. The reaction was listed by rule, so the same pair may react faster in another way, and its molecules may never have been made. A complex may be held by a cap, and needn't be the lowest. Formulas show which atoms were joined at the start, and no multiple bonds.", "method": {"program": "PySCF 2.15.1, in Gaussian basis sets with density fitting. Elements beyond Kr have scalar-relativistic core potentials, and lighter ones no relativity.", "search": "The learned potential OrbMol-v2 searched each molecule's shapes, conformers and spins. It sought the path from random guesses with the bonds half made, and by drawing the free molecules together, and followed each saddle down on both sides. Isomers of one complex are taken to interconvert freely.", "structures": "The lowest few forms of each molecule and the lowest path's saddles were relaxed in ωB97X-D3(BJ), in def2-TZVP with def2-SVP on C and H. So were that path's intermediates, and the reactants' complex and the deepest one where the potential binds them by over 34 kJ/mol, in one whole spin. That functional also gave the harmonic vibrations (by finite differences), the dipoles, the Mayer bond orders and the Hirshfeld charges, whose free atoms are spherical, spin-restricted Hartree–Fock ones.", "energies": "Single points on those structures in def2-TZVPD, with no counterpoise correction. ωB97M-V is the main method, and each molecule has the spin that is lowest in it. Open shells are unrestricted, and so is a singlet saddle, pair's complex or molecule with a partly filled d shell, where ωB97X-D3(BJ) finds that lower. Those states were tested for stability only in that functional, from which the others start. The d⁰ molecules of Cr, Ru and Os were tested too, unless a doubt says otherwise, but are taken as open shells only where all four functionals prefer that by 8 kJ/mol or more, since exact exchange favours it. Other singlet molecules are restricted and untested. r²SCAN has no exact exchange, and usually puts barriers too low. Spin–orbit coupling is left out, but for the levels of free O, OH and halogen atoms, which are from separate first-order PBE0 runs in our DFT code.", "thermal_terms": "Ideal gases at 1 bar, of rigid rotors with unscaled harmonic vibrations, each in one conformer. The entropy of modes under about 100 cm⁻¹ is damped by Grimme's formula. All the methods share these terms.", "rates": "Transition-state theory from the free reactants over each saddle, with Eckart's tunnelling. That is in series with their meeting, as hard spheres 5 Å across, and with the products' parting, by detailed balance with such a meeting (or for a single product, with its falling apart at kT/h). They're forward rates, in the limit of high pressure, with any complex in a steady state. An error of 10 kJ/mol changes one eightfold at 300 °C. The shared entropies' error can be tenfold too, and isn't in the spread."}, "known_errors": ["Against measurements on small molecules, ωB97M-V missed three of our five marks. Its reaction enthalpies are off by 7 kJ/mol on average (8%) in 27 cases with no transition metal, which passed, and by 20 (24%) in 14 with one, which missed. Its 16 rates of abstraction are off threefold on average, which passed. Its 12 other rates are off twentyfold, and their changes between like cases by 106%, which missed. The worst are its only two of transition metals: Ti(NMe2)4 with NH3 is ten million times too slow, for no known reason, and Fe(CO)4 with H2, which changes spin, 20,000 times too fast. Its 20 activation energies are off by 7 kJ/mol (42%), which missed. In that order CCSD(T), which lacks that Ti case, is off by 6%, 16%, elevenfold, eightfold and 21%. Four more cases have no calculated rate. Nearly all the rates are of silanes and germanes, and none is of Mo, W, Ru, Rh or Ir, nor of an exchange between centres, a silylation, an addition to an oxo or a transfer of O.", "In 47 random cases with a rate, most of them small, a separate search from other random starts gave one over ten times higher in 1 (2%), by 300,000 times, and over ten times lower in 2.", "DFT refines only the potential's lowest saddle for a stage, unless that fails. ", "No site's model was checked against a measurement on a surface. So a small difference between two sites may be chance."], "molecules": {"HfCp2Cl2": {"spin": "singlet", "reacting_bonds": ["Hf–C 2.48 Å, order 0.39; summed over that group's 5 donor atoms, 1.80"], "charges_e": ["Hf +0.51"], "dipole_D": 4.73, "symmetry_number": 2}, "Si(OH)2(OSiH3)2": {"spin": "singlet", "reacting_bonds": ["H–O 0.96 Å, order 0.93"], "dipole_D": 1.16, "symmetry_number": 1}, "Hf(OSi(OH)(OSiH3)2)CpCl2": {"spin": "singlet", "reacting_bonds": ["Hf–O 1.94 Å, order 0.98"], "charges_e": ["Hf +0.64"], "dipole_D": 3.67, "symmetry_number": 1}, "CpH": {"spin": "singlet", "reacting_bonds": ["H–C 1.11 Å, order 0.92"], "dipole_D": 0.49, "symmetry_number": 2}}, "reaction_enthalpy_at_298_K_kJ_mol": {"ωB97M-V": -22.6, "PW6B95-D3(BJ)": -16.7, "PBE0-D3(BJ)": -20.7, "r²SCAN-D4": -29.5, "range": "12.8 kJ/mol, 57% of their mean size", "signs": "agree"}, "of_which_zero_point_kJ_mol": -4.6, "reaction_entropy_at_298_K_J_mol_K": -1.0, "ωB97M-V_reaction_free_energy_at_1_bar_kJ_mol": {"100 °C": -21.4, "200 °C": -19.9, "300 °C": -18.2, "400 °C": -16.2}, "paths": [{"whole_spin": "singlet", "tries": 224, "path": "The lowest found. A lower one may exist.", "stages": [{"saddle_between": "the reactants' complex and the products' complex, by descents on the potential, whose saddle is like this one", "imaginary_mode_cm-1": "1241i", "enthalpy_over_the_free_reactants_at_298_K_kJ_mol": {"ωB97M-V": 38.2, "PW6B95-D3(BJ)": 39.4, "PBE0-D3(BJ)": 30.8, "r²SCAN-D4": 21.7, "range": "17.7 kJ/mol, 54% of their mean size", "signs": "agree"}, "of_which_zero_point_kJ_mol": -9.4, "entropy_at_298_K_J_mol_K": -224.2, "parting": ["Hf–C 2.56 Å, order 0.45; summed over that group's 5 donor atoms, 0.76", "H–O 1.27 Å, order 0.32"], "forming": ["Hf–O 2.08 Å, order 0.65", "H–C 1.37 Å, order 0.51"], "charge_on_the_first_reactants_atoms_e": 0.15, "structure_Å": "Hf 0.00 0.00 0.00; C -2.18 -0.44 -1.12; H -2.99 -0.92 -0.56; C -1.95 0.95 -1.22; H -2.53 1.74 -0.73; C -0.81 1.15 -2.03; H -0.35 2.11 -2.26; C -0.34 -0.12 -2.44; H 0.55 -0.32 -3.05; C -1.19 -1.11 -1.89; H -1.07 -2.18 -1.99; C 0.53 -2.53 2.69; H 1.43 -2.80 3.25; C -0.09 -3.35 1.66; H 0.11 -4.41 1.49; C -1.24 -2.64 1.20; H -1.95 -3.00 0.46; C -1.22 -1.36 1.79; H -2.04 -0.63 1.74; C -0.13 -1.33 2.75; H 0.11 -0.47 3.38; Cl -0.49 1.77 1.54; Cl 2.11 1.08 -0.56; O 3.00 -1.62 -1.98; H 3.08 -0.66 -2.04; Si 2.65 -2.17 -0.49; O 1.12 -1.75 -0.05; H 0.58 -2.64 0.69; O 2.69 -3.78 -0.55; Si 3.40 -4.92 0.40; H 4.88 -4.92 0.21; H 2.85 -6.24 0.01; H 3.09 -4.66 1.83; O 3.69 -1.67 0.64; Si 3.90 -0.58 1.85; H 2.60 -0.05 2.32; H 4.77 0.53 1.38; H 4.57 -1.29 2.97"}], "lowest_complexes_found": [{"what": "the products' complex", "enthalpy_over_the_free_reactants_at_298_K_kJ_mol": {"ωB97M-V": -57.0, "PW6B95-D3(BJ)": -51.3, "PBE0-D3(BJ)": -57.0, "r²SCAN-D4": -62.5, "range": "11.2 kJ/mol, 20% of their mean size", "signs": "agree"}, "entropy_at_298_K_J_mol_K": -183.8, "parting": ["Hf–C 4.33 Å, order 0.00", "H–O 2.64 Å, order 0.00"], "forming": ["Hf–O 1.94 Å, order 1.00", "H–C 1.10 Å, order 0.91"], "charge_on_the_first_reactants_atoms_e": 0.26}, {"what": "the reactants' complex", "enthalpy_over_the_free_reactants_at_298_K_kJ_mol": {"ωB97M-V": -42.9, "PW6B95-D3(BJ)": -43.6, "PBE0-D3(BJ)": -43.1, "r²SCAN-D4": -38.7, "range": "4.9 kJ/mol, 12% of their mean size", "signs": "agree"}, "entropy_at_298_K_J_mol_K": -200.3, "parting": ["Hf–C 2.48 Å, order 0.41; summed over that group's 5 donor atoms, 1.89", "H–O 0.97 Å, order 0.88"], "forming": ["Hf–O 4.28 Å, order 0.00", "H–C 2.99 Å, order 0.00"], "charge_on_the_first_reactants_atoms_e": 0.08}]}], "rates": {"°C": [100, 200, 300, 400], "log10_rate_constant_cm3_per_molecule_and_s": {"ωB97M-V": [-23.1, -22.0, -21.2, -20.7], "PW6B95-D3(BJ)": [-23.2, -22.1, -21.4, -20.8], "PBE0-D3(BJ)": [-22.0, -21.2, -20.6, -20.1], "r²SCAN-D4": [-20.8, -20.2, -19.8, -19.4], "range": [2.4, 1.9, 1.6, 1.4]}, "ωB97M-V_log10_chance_per_collision": [-13.4, -12.4, -11.7, -11.1], "ωB97M-V_limited_at_300_°C_by": "a saddle", "ωB97M-V_tunnelling_factor_at_the_highest_saddle": [3.0, 1.9, 1.6, 1.4]}, "run_times": ["search over shapes, conformers and spins, with the learned potential OrbMol-v2, 3 runs (11 to 23 atoms): 20 to 182 s each on 4 vCPUs (AMD EPYC).", "ωB97X-D3(BJ) relaxations and vibrations, and single points in four functionals, in PySCF (23 atoms): 2,091 s on 16 vCPUs (AMD EPYC).", "ωB97X-D3(BJ) relaxations and vibrations, and single points in four functionals, in PySCF (15 atoms): 1,181 s on 8 vCPUs (AMD EPYC).", "search over shapes, conformers and spins, with the learned potential OrbMol-v2 (27 atoms): 296 s on 16 vCPUs (AMD EPYC).", "ωB97X-D3(BJ) relaxations and vibrations, and single points in four functionals, in PySCF (27 atoms): 3,546 s on 32 vCPUs (AMD EPYC).", "ωB97X-D3(BJ) relaxations and vibrations, and single points in four functionals, in PySCF (11 atoms): 154 s on 4 vCPUs (AMD EPYC).", "search for a reaction's path, with the learned potential OrbMol-v2, 2 runs (38 atoms): 1,666 to 1,996 s each on 16 vCPUs (Intel Xeon).", "ωB97X-D3(BJ) saddle search and vibrations, and single points in four functionals, in PySCF (38 atoms): 19,621 s on 32 vCPUs (Intel Xeon).", "ωB97X-D3(BJ) relaxation of a complex, its vibrations, and single points in four functionals, in PySCF, 2 runs (38 atoms): 11,343 to 14,268 s each on 32 vCPUs (AMD EPYC, Intel Xeon)."]}